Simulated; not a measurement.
{"material": "I4₁/amd Sn(101) on P-3m1 AgScSe₂(10-10)", "family": "metals on semiconductors and insulators", "design": {"substrate": "AgScSe2", "film": "Sn", "fit": 1}, "method": "One abrupt interface between two stoichiometric slabs in vacuum, at 0 K, with the film strained to the substrate. Indices are on the axes of each space group's standard setting. Each crystal was relaxed beforehand in r²SCAN+rVV10 in VASP. The learned potential PET-MAD ranked its faces and endings, and with D3 chose the arrangement, and but for magnetic metals and some other magnets set the film's thinning and inner displacements and each slab's far face, which DFT holds as they are. r²SCAN+rVV10 in our DFT code (PAW, 480 eV, dipole correction) relaxed up to 6 Å on each side of the interface, and the same atoms of each slab alone, for up to three pairs of endings. The values are those of the pair with the highest work of separation less the cost of its two cuts, which is the potential's less what the bare slabs gain in DFT. That pair's bare substrate is then looked up in a table, made once beforehand, of the slabs that this library's calculations relaxed for the same cut of that face. The lowest in the same cell and on the same k-mesh is taken, unless one on another mesh, or in a smaller cell that tiles this one, is clearly lower. Any with more paired anions is passed over. The table's slab is run as it stands, in this cell and on this k-mesh, and here it's 0.08 J/m² lower than the search's own. So the work of separation, the substrate's bare levels and the dipole are that slab's. The bare film is the search's own, and may not be its lowest. The field that carries the joined cell's band edges to the interface is still fitted with the search's own slab. Band edges are those of the unstrained bulk crystals in HSE06, plus any spin–orbit shift, lined up by the atoms' potentials in each slab's middle, and followed to the interface along any field there. The spin–orbit shifts of AgScSe₂ are from r²SCAN in VASP.", "check_against_measurements": {"summary": "The barriers were compared with published measurements on 249 pairs, whatever face was measured and with a pair's two barriers related by its measured gap, and were 0.45 eV off for electrons and 0.53 for holes (root mean square), with the largest misses on wide gaps. Their differences between two substrates under one metal beat predicting none, though for electrons only narrowly without the gaps of over 5 eV, but those between two metals on one substrate didn't: they were 0.44 eV off against 0.38, though 70% of those measured at 0.2 eV or more had the right sign. The works were compared with those of 62 pairs, mostly from liquid drops on ceramics or glass and then raised by 28% (the median by which the solid metals' calculated surface energies exceed their liquids' measured surface tensions), and were 0.76 J/m² too high on average, most of all on nitrides, SiC and diamond, and their differences were worse than predicting none (1.04 against 0.54 J/m²). The dipole is unchecked. Where two metals' barriers were calculated to differ by 0.65 eV or more, the measured difference was typically a third of that, so a ranking of metals is the calculation's, and may not hold in real contacts. The 25 electron barriers that were calculated at 0.6 eV or less, with 1.5 eV or more for holes, were 0.5 eV too low on average. About a fifth of the library was added after this comparison: most of its magnets, ordered alloys and semimetals, every crystal of over 24 atoms, and those with Pr, Nd or a noble gas. Eleven electron barriers with those metals, seven of them Cr's, were then 0.77 eV off, or 0.43 without Cr on BN, which was 2.2 eV too low. Three more were stopped unfinished.", "properties": {"electron barrier": {"bar": "missed, with an error in a change of substrate of 0.63 eV, against a bar of 0.40 and 1.31 for predicting no change", "least_change_taken_as_resolved": "0.65 eV"}, "hole barrier": {"bar": "missed, with an error in a change of substrate of 0.80 eV, against a bar of 0.40 and 1.71 for predicting no change", "least_change_taken_as_resolved": "0.8 eV"}}, "failed": {"a barrier's change between two metals on one substrate": "an error of 0.44 eV, against a bar of 0.40 and 0.38 for predicting no change", "work of separation": "an error in a change of 1.04 J/m², against a bar of 0.45 and 0.54 for predicting no change"}}, "known_limit": "Against measurements of liquid metals on crystals with a gap, this method's works of separation did worse than predicting no change. They are those of ideal, clean faces, and can be many times the measured ones, above all on diamond, SiC and nitrides.", "warnings": ["Nothing tests how far the two crystals would react in time, or whether this interface could be grown. Other faces, endings or oxygen contents can give very different values."], "caution": "Some of these results are doubtful; see the notes after them.", "substrate": {"formula": "AgScSe2", "space_group": "P-3m1", "lattice_lengths_A": [3.885, 3.885, 6.591], "face": "(10-10)", "cells_in_the_ending": 1, "outer_planes_before_relaxing": "Se, AgSc at 1.1 Å, Se at 2.2 Å", "on_the_relaxed_bare_face": "each element's outermost atom lies at a depth of 0.0 Å for Se, 1.5 Å for Sc and 1.7 Å for Ag", "hse06_gap_eV": 1.35, "r2scan_rvv10_gap_without_spin_orbit_coupling_eV": 0.91, "spin_orbit_coupling_included": true, "bare_ionisation_energy_eV": 6.17, "bare_electron_affinity_eV": 4.82}, "film": {"formula": "Sn", "space_group": "I4_1/amd", "lattice_lengths_A": [5.836, 5.836, 3.185], "face": "(101)", "cells_in_the_ending": 1, "outer_planes_before_relaxing": "Sn, Sn at 0.7 Å, Sn at 2.8 Å", "note": "The lattice lengths are the unstrained crystal's, and the bare levels the strained film's.", "bare_work_function_eV": 4.14}, "fit": "4 cells of Sn(101) on 3 of AgScSe₂(10-10), with [10-1] along [0001], in 76.8 Å² and 124 atoms; the film is strained by −0.1% and −0.9% in the plane and +0.7% along its normal", "values": {"electron_barrier_eV": 0.7, "hole_barrier_eV": 0.65, "work_of_separation_J_per_m2": 0.7, "shortest_distance_across_A": 2.73, "interface_dipole_eV": -1.37}, "standard_errors": {}, "definitions": {"electron_barrier_eV": "The substrate's conduction edge less the Fermi level.", "hole_barrier_eV": "The Fermi level less the substrate's valence edge.", "work_of_separation_J_per_m2": "The energy to part the interface into two relaxed slabs, with the film still strained.", "shortest_distance_across_A": "The shortest distance between an atom of the substrate and one of the film.", "interface_dipole_eV": "How far joining raises the film's levels against the substrate's, from where a common vacuum level puts them."}, "search": ["the learned potential PET-MAD, with D3's dispersion, relaxed 32 placings, and has a work of separation of 0.68 J/m² for this one, against its own bare slabs", "AgScSe₂ ends, before relaxing and in one cell of its face, in Se, AgSc at 1.1 Å, Se at 2.2 Å", "Sn ends, before relaxing and in one cell of its face, in Sn, Sn at 0.7 Å, Sn at 2.8 Å"], "other_endings": [], "bonding": "shortest distance across 2.73 Å (Sn–Se, the film's atom first); contacts within 1.17 times their covalent radii and 0.7 Å of both atoms' shortest: Sn–Se 3.9 per nm² at 2.73–2.84 Å, Sn–Ag 6.5 per nm² at 2.85–3.06 Å, Sn–Sc 1.3 per nm² at 3.29 Å", "structure": {"cell_A": [[0.0, 6.591, 0.0], [-11.655, 0.0, 0.0], [0.0, 0.0, 50.4]], "symbols": "Se Ag Sc Se Se Ag Sc Se Se Ag Sc Se Se Ag Sc Se Se Ag Sc Se Se Ag Sc Se Se Ag Sc Se Se Ag Sc Se Se Ag Sc Se Se Ag Sc Se Se Ag Sc Se Se Ag Sc Se Se Ag Sc Se Se Ag Sc Se Se Ag Sc Se Se Ag Sc Se Se Ag Sc Se Se Ag Sc Se Se Ag Sc Se Se Ag Sc Se Se Ag Sc Se Sn Sn Sn Sn Sn Sn Sn Sn Sn Sn Sn Sn Sn Sn Sn Sn Sn Sn Sn Sn Sn Sn Sn Sn Sn Sn Sn Sn Sn Sn Sn Sn Sn Sn Sn Sn Sn Sn Sn Sn", "substrate_atoms": 84, "positions_from_the_learned_potential_A": [[-5.83, 1.6, 7.1], [-7.77, 6.53, 8.34], [-7.77, 2.93, 8.28], [-5.83, 4.68, 9.19], [-7.77, 1.69, 10.58], [-5.83, 6.48, 11.51], [-5.83, 3.29, 11.58], [-7.77, 4.83, 12.69], [-5.83, 1.76, 13.81], [-7.77, 0.0, 14.93], [-7.77, 3.3, 14.93], [-5.83, 4.83, 16.05], [-7.77, 1.76, 17.17], [-5.83, 0.0, 18.3], [-5.83, 3.3, 18.3], [-3.89, 4.83, 19.42], [-5.83, 1.76, 20.54], [-7.77, 0.0, 21.66], [-7.77, 3.3, 21.66], [-5.83, 4.83, 22.78], [-7.77, 1.76, 23.9], [-5.83, 0.07, 25.08], [-5.83, 3.3, 24.98], [-3.89, 4.88, 26.04], [-5.82, 1.79, 27.31], [-7.61, 0.55, 29.22], [-7.73, 3.49, 28.2], [-5.81, 4.93, 29.37], [-1.94, 1.6, 7.1], [-3.89, 6.53, 8.34], [-3.89, 2.93, 8.28], [-1.94, 4.68, 9.19], [-3.89, 1.69, 10.58], [-1.94, 6.48, 11.51], [-1.94, 3.29, 11.58], [-3.89, 4.83, 12.69], [-1.94, 1.76, 13.81], [-3.89, 0.0, 14.93], [-3.89, 3.3, 14.93], [-1.94, 4.83, 16.05], [-3.89, 1.76, 17.17], [-1.94, 0.0, 18.3], [-1.94, 3.3, 18.3], [-0.0, 4.83, 19.42], [-1.94, 1.76, 20.54], [-3.89, 0.0, 21.66], [-3.89, 3.3, 21.66], [-1.94, 4.83, 22.78], [-3.89, 1.76, 23.9], [-1.93, 0.06, 25.11], [-1.94, 3.31, 25.0], [-11.65, 4.87, 26.13], [-1.94, 1.82, 27.37], [-3.56, 0.73, 29.44], [-3.92, 3.5, 28.19], [-2.0, 5.0, 29.3], [-9.71, 1.6, 7.1], [-0.0, 6.53, 8.34], [-0.0, 2.93, 8.28], [-9.71, 4.68, 9.19], [-0.0, 1.69, 10.58], [-9.71, 6.48, 11.51], [-9.71, 3.29, 11.58], [-11.66, 4.83, 12.69], [-9.71, 1.76, 13.81], [-11.66, 0.0, 14.93], [-11.66, 3.3, 14.93], [-9.71, 4.83, 16.05], [-11.66, 1.76, 17.17], [-9.71, 0.0, 18.3], [-9.71, 3.3, 18.3], [-7.77, 4.83, 19.42], [-9.71, 1.76, 20.54], [-11.66, 0.0, 21.66], [-11.66, 3.3, 21.66], [-9.71, 4.83, 22.78], [-11.66, 1.76, 23.9], [-9.74, 0.05, 25.07], [-9.7, 3.31, 25.0], [-7.76, 4.89, 26.04], [-9.66, 1.82, 27.33], [-11.57, 0.22, 28.64], [-11.6, 3.42, 28.33], [-9.6, 4.97, 29.35], [-8.5, 1.44, 43.3], [-8.5, 4.35, 42.69], [-8.51, 0.0, 40.6], [-8.51, 2.94, 39.95], [-8.51, 5.11, 37.8], [-8.51, 1.46, 37.1], [-8.52, 3.69, 35.05], [-8.48, 0.25, 34.24], [-8.59, 1.72, 31.63], [-8.66, 4.63, 31.98], [-2.67, 1.44, 43.3], [-2.67, 4.35, 42.69], [-2.68, 0.0, 40.6], [-2.68, 2.94, 39.95], [-2.68, 5.11, 37.8], [-2.68, 1.46, 37.1], [-2.68, 3.66, 35.04], [-2.72, 0.14, 34.35], [-2.6, 1.84, 31.94], [-2.67, 4.74, 31.93], [-11.41, 4.74, 43.3], [-11.41, 1.06, 42.69], [-11.42, 3.3, 40.6], [-11.42, 6.24, 39.95], [-11.42, 1.82, 37.8], [-11.42, 4.75, 37.1], [-11.41, 0.28, 35.05], [-11.42, 3.1, 34.03], [-11.48, 5.65, 32.36], [-11.47, 1.76, 31.11], [-5.59, 4.74, 43.3], [-5.58, 1.06, 42.69], [-5.59, 3.3, 40.6], [-5.59, 6.24, 39.95], [-5.59, 1.82, 37.8], [-5.59, 4.75, 37.1], [-5.61, 0.32, 35.06], [-5.6, 3.19, 34.08], [-5.66, 5.48, 32.1], [-5.56, 1.7, 31.29]], "relaxed_positions_A": [[-5.83, 1.6, 7.1], [-7.77, 6.53, 8.34], [-7.77, 2.93, 8.28], [-5.83, 4.68, 9.19], [-7.77, 1.69, 10.58], [-5.83, 6.48, 11.51], [-5.83, 3.29, 11.58], [-7.77, 4.83, 12.69], [-5.83, 1.76, 13.81], [-7.77, 0.0, 14.93], [-7.77, 3.3, 14.93], [-5.83, 4.83, 16.05], [-7.77, 1.76, 17.17], [-5.83, 0.0, 18.3], [-5.83, 3.3, 18.3], [-3.89, 4.83, 19.42], [-5.83, 1.76, 20.54], [-7.77, 0.0, 21.66], [-7.77, 3.3, 21.66], [-5.83, 4.83, 22.78], [-7.77, 1.76, 23.9], [-5.82, 0.08, 25.13], [-5.84, 3.31, 24.98], [-3.89, 4.89, 26.03], [-5.86, 1.81, 27.3], [-7.58, 0.58, 29.29], [-7.77, 3.5, 28.18], [-5.85, 4.87, 29.4], [-1.94, 1.6, 7.1], [-3.89, 6.53, 8.34], [-3.89, 2.93, 8.28], [-1.94, 4.68, 9.19], [-3.89, 1.69, 10.58], [-1.94, 6.48, 11.51], [-1.94, 3.29, 11.58], [-3.89, 4.83, 12.69], [-1.94, 1.76, 13.81], [-3.89, 0.0, 14.93], [-3.89, 3.3, 14.93], [-1.94, 4.83, 16.05], [-3.89, 1.76, 17.17], [-1.94, 0.0, 18.3], [-1.94, 3.3, 18.3], [0.0, 4.83, 19.42], [-1.94, 1.76, 20.54], [-3.89, 0.0, 21.66], [-3.89, 3.3, 21.66], [-1.94, 4.83, 22.78], [-3.89, 1.76, 23.9], [-1.94, 0.08, 25.15], [-1.95, 3.32, 24.99], [-11.66, 4.87, 26.11], [-1.97, 1.83, 27.36], [-3.36, 0.81, 29.55], [-3.96, 3.49, 28.18], [-2.01, 4.98, 29.28], [-9.71, 1.6, 7.1], [-0.0, 6.53, 8.34], [-0.0, 2.93, 8.28], [-9.71, 4.68, 9.19], [-0.0, 1.69, 10.58], [-9.71, 6.48, 11.51], [-9.71, 3.29, 11.58], [-11.66, 4.83, 12.69], [-9.71, 1.76, 13.81], [-11.66, 0.0, 14.93], [-11.66, 3.3, 14.93], [-9.71, 4.83, 16.05], [-11.66, 1.76, 17.17], [-9.71, 0.0, 18.3], [-9.71, 3.3, 18.3], [-7.77, 4.83, 19.42], [-9.71, 1.76, 20.54], [-11.66, 0.0, 21.66], [-11.66, 3.3, 21.66], [-9.71, 4.83, 22.78], [-11.66, 1.76, 23.9], [-9.73, 0.07, 25.11], [-9.72, 3.31, 24.99], [-7.78, 4.9, 26.03], [-9.68, 1.81, 27.33], [-11.61, 0.27, 28.72], [-11.61, 3.43, 28.31], [-9.65, 4.98, 29.35], [-8.48, 1.43, 43.32], [-8.48, 4.34, 42.7], [-8.49, -0.01, 40.62], [-8.49, 2.93, 39.96], [-8.49, 5.1, 37.81], [-8.49, 1.44, 37.12], [-8.46, 3.69, 35.05], [-8.47, 0.21, 34.27], [-8.56, 1.76, 31.7], [-8.62, 4.68, 31.98], [-2.65, 1.43, 43.32], [-2.65, 4.34, 42.7], [-2.66, -0.01, 40.62], [-2.66, 2.93, 39.96], [-2.66, 5.1, 37.81], [-2.66, 1.44, 37.12], [-2.64, 3.6, 35.03], [-2.7, 0.04, 34.43], [-2.55, 1.9, 32.12], [-2.65, 4.79, 31.93], [-11.4, 4.73, 43.32], [-11.39, 1.04, 42.7], [-11.4, 3.28, 40.62], [-11.4, 6.23, 39.96], [-11.4, 1.8, 37.81], [-11.4, 4.74, 37.12], [-11.38, 0.31, 35.08], [-11.37, 3.12, 34.11], [-11.46, 5.67, 32.41], [-11.46, 1.77, 31.15], [-5.57, 4.73, 43.32], [-5.56, 1.04, 42.7], [-5.57, 3.28, 40.62], [-5.57, 6.23, 39.96], [-5.57, 1.8, 37.81], [-5.57, 4.74, 37.12], [-5.6, 0.33, 35.07], [-5.57, 3.15, 34.04], [-5.62, 5.47, 32.12], [-5.49, 1.69, 31.23]], "largest_force_eV_per_A": 0.035}, "notes_on_the_results": {"warnings": ["The joined cell has rearranged, moving an atom of Ag in AgScSe₂ by 1.5 Å, and another search could end elsewhere.", "Alone, the slab of AgScSe₂ has rearranged, moving an atom of Ag by 2.0 Å. Its bare levels are that slab's, and the work is measured against it.", "The method joins the film to the table's slab again only where under 0.5 J/m² of work is left, so this joined cell is the search's own, and may not be the lowest. A lower one would have a higher work, and could have another line-up and dipole.", "The comparison with measurements had each search's own bare slabs and joined cell, so it doesn't test a work that is found this way."]}, "run_times": ["structure search with the learned potential PET-MAD and D3 (124 atoms): 133 s on 16 vCPUs (Intel Xeon).", "r²SCAN+rVV10 potentials and edges of a bulk crystal in our DFT code (4 atoms): 3 s on 16 vCPUs (AMD EPYC).", "HSE06 band edges of a bulk crystal in our DFT code (4 atoms): 14 s on 16 vCPUs (AMD EPYC).", "r²SCAN+rVV10 relaxation of a slab in our DFT code, 3 runs (40 to 124 atoms): 89 to 1,104 s each on 16 vCPUs (AMD EPYC, Intel Xeon).", "r²SCAN+rVV10 single point of a slab in our DFT code (124 atoms): 243 s on 60 vCPUs (Intel Xeon).", "r²SCAN+rVV10 single point of a slab in our DFT code, 2 runs (40 to 84 atoms): 56 to 144 s each on 16 vCPUs (AMD EPYC).", "r²SCAN+rVV10 single point of the table's slab in our DFT code (84 atoms): 199 s on 16 vCPUs (AMD EPYC).", "HSE06 band edges of AgScSe₂, at listed points and over the zone, in our DFT code (4 atoms): 13 s on 16 vCPUs (Intel Xeon)."]}